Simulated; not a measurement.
{"formula": "La3Gd5O12", "space_group": "I2_12_12_1", "property": "effective masses", "method": {"name": "r²SCAN without spin–orbit coupling or phonons, as the bare bands' conductivity masses, averaged over each edge's carriers at 300 K", "program": "The DFT code and BoltzTraP2 26.3.1", "known_error": "We have no test on magnets or on bands as narrow as its holes', whose masses depend strongly on the functional, and whose real carriers often hop as small polarons."}, "notes": ["A carrier's mass is the harmonic mean over directions.", "The distance to the next band is the least at one k-point, among the states within 0.1 eV of the edge.", "A density-of-states mass is that of one band with both spins which would hold as many carriers.", "Spin–orbit coupling on its heavy atoms can change the masses markedly.", "The moments are held in their order, which a real crystal may have lost at 300 K. Another order, even of nearly the same energy, can halve or double a heavy mass.", "Coordinates of k are in the reciprocal axes of the conventional cell.", "The remaining notes are on the crystal's structure and ground state.", "The gap in r²SCAN is typically 20 to 30% too narrow, by our tests.", "r²SCAN can choose the wrong magnetic order, or give one to a crystal that really has none."], "caution": "The crystal's structure or ground state is in some doubt; see the notes after the results.", "structure": {"cell": {"a": 11.013, "b": 11.004, "c": 11.021}, "sites": [["La", "4a", 0.0259, 0, 0.25], ["La", "8d", 0.2456, 0.248, 0.747], ["Gd", "4a", 0.5291, 0, 0.25], ["Gd", "4b", 0.25, 0.0315, 0], ["Gd", "4b", 0.25, 0.5278, 0], ["Gd", "4c", 0, 0.25, 0.4737], ["Gd", "4c", 0, 0.25, 0.9696], ["O", "8d", 0.1031, 0.355, 0.6204], ["O", "8d", 0.1104, 0.1524, 0.1169], ["O", "8d", 0.1187, 0.1044, 0.8536], ["O", "8d", 0.1246, 0.3897, 0.3583], ["O", "8d", 0.1464, 0.1199, 0.3989], ["O", "8d", 0.1462, 0.3803, 0.8935]], "relaxed_in": "r²SCAN", "starting_structure": "a guess, made by putting other elements into another crystal's structure, and relaxing or resizing it with learned potentials"}, "values": {"electron_mass_mₑ": 0.7, "electron_masses_by_direction_mₑ": {"along a": 0.7, "along c": 0.7, "along b": 0.72}, "electron_density_of_states_mass_mₑ": 0.49, "effective_density_of_conduction_states_at_300_K_per_cm3": 8.5e+18, "conduction_bottom_at": "Γ", "distance_to_the_next_conduction_band_of_its_spin_eV": 0.19, "distance_to_the_conduction_bottom_of_the_other_spin_eV": 0.04, "hole_mass_mₑ": 5.0, "hole_masses_by_direction_mₑ": {"along b": 3.4, "along a": 5.7, "along c": 8.2}, "hole_density_of_states_mass_mₑ": 5.1, "effective_density_of_valence_states_at_300_K_per_cm3": 2.9e+20, "valence_top_at": "near k = (0.44, 0, 0)", "distance_to_the_next_valence_band_of_its_spin_eV": 0.0, "distance_to_the_valence_top_of_the_other_spin_eV": 0.06}, "ground_state": {"method": "r²SCAN", "program": "dft", "energy_above_hull_meV_per_atom": 14, "magnetic_order": "ferrimagnetic", "kind_of_order_is_decided_in_this_method": false}, "notes_on_the_results": {"notes": ["The remaining notes are on the crystal's structure and ground state.", "The magnetic order is undecided, since the lowest states are too close to rank with confidence.", "The gap depends on the order: in r²SCAN and on the same k-points, another state, with opposed spins and no net moment, has a gap that is 0.05 eV wider."]}, "run_times": {"this_property": ["r²SCAN single point with band energies, 8 runs (40 atoms, 72 k-points, spin-polarised): from 1.8 min (bands at 24 k-points) to 7.7 min (bands at 160 k-points) on 16 vCPUs (AMD EPYC), summing to 46 min.", "BoltzTraP2, band interpolation and Boltzmann transport (40 atoms, 36 bands, 381 irreducible k-points): 8 s on 4 vCPUs (Intel Xeon).", "Together these used 12 vCPU-hours."]}}